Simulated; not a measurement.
{"formula": "La3AgIn3Ge2", "space_group": "P-62m", "property": "orbital make-up of the electronic states", "method": {"name": "r²SCAN, with Löwdin's projections of the states", "program": "our DFT code", "known_error": "In our tests on 61 crystals, our DFT code and VASP agreed within 0.05 eV on a centre and 1 point on a share nine times in ten, but another choice of orbitals often changes a share by 10 to 60% of itself, and typically moves a centre by 0.1 eV, or by 0.3 for an early metal's d and 0.7 for a metal's p."}, "notes": ["Our DFT code projects the states on free atoms' orbitals, made orthogonal by Löwdin's method, and our own script averages over energy, so counts and shares are approximate.", "A shell's centre is the mean energy of the middle 80% of its filled states, over all its element's atoms, and its marks are the means around their 10% and 90% points. Its count includes its share of the bonds, so a formally empty shell has one too.", "Energies are from the Fermi level, and states are counted down to −12 eV, or −17 for La 5d, In 5s, In 5p, Ge 4s and Ge 4p. A shell may have gaps between its marks, so its centre is a mean and needn't be a level. Weight in a distant band can pull a mark far out, and the centre too.", "Densities of states are of both spins, and are converged to about 5%, except beside narrow peaks and in dips. Those at the Fermi level are averaged over about 0.1 eV, so beside a steep edge they take in its tail.", "The rest of the states lies in shells that aren't named, such as most elements' outer s, or in no orbital, as between the atoms. Most metals' empty p shells aren't projected on, so their neighbours' counts and shares take in part of that weight.", "The d shell of La is wide enough to take in part of the neighbours' states, so its weight in the filled states and at the Fermi level can be too high.", "The f shell of La is empty in the free atom, so its count is mixed in from other states, and its weight in the filled states and at the Fermi level depends much on the projection.", "These states are calculated without spin–orbit coupling, which would split In 5p."], "values": {"filled_shells": {"La 5d": {"electrons_per_atom": 2.2, "centre_eV": -2.2, "lower_mark_eV": -6.9, "upper_mark_eV": -0.2}, "La 4f": {"electrons_per_atom": 0.1, "centre_eV": -1.61, "lower_mark_eV": -4.9, "upper_mark_eV": -0.2}, "Ag 4d": {"electrons_per_atom": 9.7, "centre_eV": -5.45, "lower_mark_eV": -6.0, "upper_mark_eV": -4.6}, "In 5s": {"electrons_per_atom": 1.2, "centre_eV": -5.61, "lower_mark_eV": -8.4, "upper_mark_eV": -1.6}, "In 5p": {"electrons_per_atom": 2.0, "centre_eV": -2.76, "lower_mark_eV": -7.3, "upper_mark_eV": -0.7}, "Ge 4s": {"electrons_per_atom": 1.4, "centre_eV": -8.38, "lower_mark_eV": -9.2, "upper_mark_eV": -4.6}, "Ge 4p": {"electrons_per_atom": 2.8, "centre_eV": -2.32, "lower_mark_eV": -5.0, "upper_mark_eV": -1.0}}, "states_at_the_fermi_level_per_eV_per_atom": 0.56, "mean_states_per_eV_per_atom_in_ranges_from_the_fermi_level": {"−1.5 to 0 eV": 0.5, "−0.3 to 0 eV": 0.59, "0 to 0.3 eV": 0.37, "0 to 1.5 eV": 0.7}, "shares_at_the_fermi_level_percent": {"La 5d": 47, "In 5p": 18, "Ge 4p": 15, "In 5s": 6, "La 4f": 5, "Ag 4d": 3, "Ge 4s": 1, "the rest": 4}, "states_at_the_fermi_level_per_eV_per_atom_of_its_element": {"La 5d": 0.8, "La 4f": 0.092, "Ag 4d": 0.14, "In 5s": 0.096, "In 5p": 0.31, "Ge 4s": 0.029, "Ge 4p": 0.39}}, "structure": {"cell": {"a": 7.656, "c": 4.542}, "sites": [["La", "3f", 0.4117, 0, 0], ["Ag", "1a", 0, 0, 0], ["In", "3g", 0.7576, 0, 0.5], ["Ge", "2d", "1/3", "2/3", 0.5]], "relaxed_in": "r²SCAN", "starting_structure": "a guess, made by putting other elements into a known structure and scaling its cell"}, "ground_state": {"method": "r²SCAN", "program": "our DFT code", "energy_above_hull_meV_per_atom": 14, "magnetic_order": "none"}, "notes_on_the_results": {"notes": ["Within 1.5 eV of the Fermi level the density of states, per eV and atom and averaged over about 0.1 eV, is highest (1.16) at +0.90 eV. Within 1.5 eV of the Fermi level it is lowest (0.21) at −0.65 eV."]}, "run_times": {"this_property": ["Our DFT code, r²SCAN single point with density of states (9 atoms, 288 k-points, 1,500-point k-mesh for the density of states): 43 s on 16 vCPUs (AMD EPYC)."]}}